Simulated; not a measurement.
{"series": "OH replaced by X (4.3 per nm², or 2/3 for each (1×1) cell of the unreconstructed face), on AlN(10-10), with one OH on each top Al and one H on each top N", "what_changes": "the halogen X", "about": "These values are gathered from the members' own records, and the series may have further members that aren't given here. A pair of members is compared in the methods that have both. The methods disagree on it if two put it in opposite orders, each by more than any stated margin, and it's otherwise too close to tell if one is within that margin. Signs are counted likewise. A percentage is null where the mean size is within the margin. Agreement between methods doesn't show that they're right.", "quantities": [{"quantity": "the mean energy of OH(surface) + HX(g) → X(surface) + H₂O(g), in eV", "methods_and_checks": ["r²SCAN+rVV10, on the lowest structures that a search on learned potentials and DFT's relaxations found. A mean or a change counts from the starting surface. RPBE, rev-vdW-DF2 and HSE06 are single points on the r²SCAN+rVV10 structures and lattice, and of those only rev-vdW-DF2 has dispersion. The cell keeps the untreated lattice, so a modified layer can be strained. Energies have no zero-point, thermal or spin–orbit terms, and none is a barrier. These values haven't been checked against measurements. "], "members": [{"member": "F", "note": "The added atoms lie on the surface, and break none of its back bonds. Its own record lists a doubt.", "r²SCAN+rVV10": -0.46, "RPBE": -0.53, "rev-vdW-DF2": -0.43, "HSE06": -0.48}, {"member": "Cl", "note": "The added atoms lie on the surface, and break none of its back bonds. Its own record lists a doubt.", "r²SCAN+rVV10": -0.11, "RPBE": -0.03, "rev-vdW-DF2": -0.09, "HSE06": -0.1}, {"member": "Br", "note": "The added atoms lie on the surface, and break none of its back bonds. Its own record lists a doubt.", "r²SCAN+rVV10": -0.01, "RPBE": 0.12, "rev-vdW-DF2": 0.02, "HSE06": 0.02}], "agreement": {"margin": 0.03, "all methods": {"on_each_member's_sign": {"agree": 1, "disagree": 0, "too_close_to_tell": 2}, "on_each_pair's_order": {"agree": 3, "disagree": 0}}, "RPBE against r²SCAN+rVV10": {"on_each_member's_sign": {"agree": 1, "disagree": 0, "too_close_to_tell": 2}, "on_each_pair's_order": {"agree": 3, "disagree": 0}, "mean_difference": 0.0467, "mean_absolute_difference_as_percent_of_the_mean_size": 48.3, "mean_absolute_difference_in_changes_between_members_as_percent_of_their_mean_size": 44.4}, "rev-vdW-DF2 against r²SCAN+rVV10": {"on_each_member's_sign": {"agree": 2, "disagree": 0, "too_close_to_tell": 1}, "on_each_pair's_order": {"agree": 3, "disagree": 0}, "mean_difference": 0.0267, "mean_absolute_difference_as_percent_of_the_mean_size": 13.8, "mean_absolute_difference_in_changes_between_members_as_percent_of_their_mean_size": 2.2}, "HSE06 against r²SCAN+rVV10": {"on_each_member's_sign": {"agree": 2, "disagree": 0, "too_close_to_tell": 1}, "on_each_pair's_order": {"agree": 3, "disagree": 0}, "mean_difference": 0.00667, "mean_absolute_difference_as_percent_of_the_mean_size": 10.3, "mean_absolute_difference_in_changes_between_members_as_percent_of_their_mean_size": 11.1}}}, {"quantity": "the rise of the vacuum level over the slab's inside, in eV", "methods_and_checks": ["r²SCAN+rVV10, on the lowest structures that a search on learned potentials and DFT's relaxations found. A mean or a change counts from the starting surface. RPBE, rev-vdW-DF2 and HSE06 are single points on the r²SCAN+rVV10 structures and lattice, and of those only rev-vdW-DF2 has dispersion. The cell keeps the untreated lattice, so a modified layer can be strained. Energies have no zero-point, thermal or spin–orbit terms, and none is a barrier. These values haven't been checked against measurements. "], "members": [{"member": "F", "note": "Its own record lists a doubt.", "r²SCAN+rVV10": 1.0, "RPBE": 0.96, "rev-vdW-DF2": 0.97, "HSE06": 1.03}, {"member": "Cl", "note": "Its own record lists a doubt.", "r²SCAN+rVV10": 1.15, "RPBE": 1.1, "rev-vdW-DF2": 1.09, "HSE06": 1.16}, {"member": "Br", "note": "Its own record lists a doubt.", "r²SCAN+rVV10": 1.04, "RPBE": 0.96, "rev-vdW-DF2": 0.95, "HSE06": 1.03}], "agreement": {"margin": 0.03, "all methods": {"on_each_member's_sign": {"agree": 3, "disagree": 0}, "on_each_pair's_order": {"agree": 2, "disagree": 0, "too_close_to_tell": 1}}, "RPBE against r²SCAN+rVV10": {"on_each_member's_sign": {"agree": 3, "disagree": 0}, "on_each_pair's_order": {"agree": 2, "disagree": 0, "too_close_to_tell": 1}, "mean_difference": -0.0567, "mean_absolute_difference_as_percent_of_the_mean_size": 5.3, "mean_absolute_difference_in_changes_between_members_as_percent_of_their_mean_size": 26.7}, "rev-vdW-DF2 against r²SCAN+rVV10": {"on_each_member's_sign": {"agree": 3, "disagree": 0}, "on_each_pair's_order": {"agree": 2, "disagree": 0, "too_close_to_tell": 1}, "mean_difference": -0.06, "mean_absolute_difference_as_percent_of_the_mean_size": 5.6, "mean_absolute_difference_in_changes_between_members_as_percent_of_their_mean_size": 40.0}, "HSE06 against r²SCAN+rVV10": {"on_each_member's_sign": {"agree": 3, "disagree": 0}, "on_each_pair's_order": {"agree": 2, "disagree": 0, "too_close_to_tell": 1}, "mean_difference": 0.01, "mean_absolute_difference_as_percent_of_the_mean_size": 1.6, "mean_absolute_difference_in_changes_between_members_as_percent_of_their_mean_size": 26.7}}}, {"quantity": "the energy to take off AlX₃(g), in eV", "methods_and_checks": ["r²SCAN+rVV10. Each value is one local removal from the lowest structure that a search found, with ligands from within 5 Å. What stays behind was only relaxed, so a value is an upper bound, and can jump by several eV between members with the atom that was within reach and how well its hole heals. All the methods share those structures, so their agreement doesn't make such a jump a trend in etching. None has been checked against a measurement. RPBE, rev-vdW-DF2 and HSE06 are single points on the r²SCAN+rVV10 structures and lattice, and of those only rev-vdW-DF2 has dispersion. The cell keeps the untreated lattice, so a modified layer can be strained. Energies have no zero-point, thermal or spin–orbit terms, and none is a barrier."], "members": [{"member": "F", "note": "Bonds cut: 3 Al–N and 2 Al–F. It had 1 of its 3 ligands, and took 2 from other atoms. Its own record lists a doubt.", "r²SCAN+rVV10": 7.42, "RPBE": 5.74, "rev-vdW-DF2": 6.78, "HSE06": 6.76}, {"member": "Cl", "note": "Bonds cut: 3 Al–N and 2 Al–Cl. It had 1 of its 3 ligands, and took 2 from other atoms. Its own record lists a doubt.", "r²SCAN+rVV10": 6.83, "RPBE": 4.62, "rev-vdW-DF2": 6.31, "HSE06": 5.95}, {"member": "Br", "note": "Bonds cut: 3 Al–N and 2 Al–Br. It had 1 of its 3 ligands, and took 2 from other atoms. Its own record lists a doubt.", "r²SCAN+rVV10": 6.83, "RPBE": 4.47, "rev-vdW-DF2": 6.31, "HSE06": 5.86}], "agreement": {"margin": 0.03, "all methods": {"on_each_member's_sign": {"agree": 3, "disagree": 0}, "on_each_pair's_order": {"agree": 2, "disagree": 0, "too_close_to_tell": 1}}, "RPBE against r²SCAN+rVV10": {"on_each_member's_sign": {"agree": 3, "disagree": 0}, "on_each_pair's_order": {"agree": 2, "disagree": 0, "too_close_to_tell": 1}, "mean_difference": -2.08, "mean_absolute_difference_as_percent_of_the_mean_size": 29.6, "mean_absolute_difference_in_changes_between_members_as_percent_of_their_mean_size": 115.3}, "rev-vdW-DF2 against r²SCAN+rVV10": {"on_each_member's_sign": {"agree": 3, "disagree": 0}, "on_each_pair's_order": {"agree": 2, "disagree": 0, "too_close_to_tell": 1}, "mean_difference": -0.56, "mean_absolute_difference_as_percent_of_the_mean_size": 8.0, "mean_absolute_difference_in_changes_between_members_as_percent_of_their_mean_size": 20.3}, "HSE06 against r²SCAN+rVV10": {"on_each_member's_sign": {"agree": 3, "disagree": 0}, "on_each_pair's_order": {"agree": 2, "disagree": 0, "too_close_to_tell": 1}, "mean_difference": -0.837, "mean_absolute_difference_as_percent_of_the_mean_size": 11.9, "mean_absolute_difference_in_changes_between_members_as_percent_of_their_mean_size": 52.5}}}]}